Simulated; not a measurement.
{"material": "P4₂/mnm MnF₂(100) on Pm-3m SrTiO₃(110)", "family": "junctions of semiconductors and insulators", "design": {"substrate": "SrTiO3", "film": "MnF2", "fit": 1}, "method": "One abrupt interface between two stoichiometric slabs in vacuum, at 0 K, with the film strained to the substrate. Indices are on the axes of each space group's standard setting. Each crystal was relaxed beforehand in r²SCAN+rVV10 in VASP. The learned potential PET-MAD ranked its faces and endings, and with D3 chose the arrangement, and but for magnetic metals and some other magnets set the film's thinning and inner displacements and each slab's far face, which DFT holds as they are. r²SCAN+rVV10 in our DFT code (PAW, 480 eV, dipole correction) relaxed up to 6 Å on each side of the interface, and the same atoms of each slab alone, for up to three pairs of endings. The values are those of the pair with the highest work of separation less the cost of its two cuts, which is the potential's less what the bare slabs gain in DFT. Band edges are those of the unstrained bulk crystals in HSE06, plus any spin–orbit shift from r²SCAN in VASP, lined up by the atoms' potentials in each slab's middle, and followed to the interface along any field there.", "check_against_measurements": {"summary": "The valence offsets were compared with published measurements on 103 pairs, whatever face was measured, and the conduction offsets on 40, many of them derived from measured gaps. They were 0.91 and 0.93 eV off (root mean square). Half of the valence offsets were within 0.38 eV, but 19 missed by over 1 eV, and the worst by 3.9 eV. Sorted afterwards, those with a face that is said to be made neutral by a partly filled plane, or with a warning of a field, did no better than predicting no change, and those with a gap of over 6 eV were about 1.2 eV off. The work and the dipole are unchecked. About a fifth of the library was added after this comparison: most of its magnets, ordered alloys and semimetals, every crystal of over 24 atoms, and those with Pr, Nd or a noble gas.", "properties": {"valence offset": {"bar": "missed, with a mean error in a change of 0.92 eV, against a bar of 0.35 and 1.76 for predicting no change", "least_change_taken_as_resolved": "0.95 eV"}, "conduction offset": {"bar": "missed, with a mean error in a change of 0.70 eV, against a bar of 0.35 and 1.42 for predicting no change", "least_change_taken_as_resolved": "0.95 eV"}}}, "warnings": ["HSE06 can miss a magnet's gap by over 1 eV. It makes those of iron(III)'s and chromium(III)'s oxides too wide, and those of manganese(II)'s compounds too narrow.", "Nothing tests how far the two crystals would react in time, or whether this interface could be grown. Other faces, endings or oxygen contents can give very different values."], "caution": "Some of these results are doubtful; see the notes after them.", "substrate": {"formula": "SrTiO3", "space_group": "Pm-3m", "lattice_lengths_A": [3.902, 3.902, 3.902], "face": "(110)", "cells_in_the_ending": 1, "outer_planes_before_relaxing": "O, SrTiO at 1.4 Å, O₂ at 2.8 Å (the cut goes through a plane of O₂, and leaves it partly filled, with O)", "on_the_relaxed_bare_face": "each element's outermost atom lies at a depth of 0.0 Å for O, 1.0 Å for Ti and 1.0 Å for Sr", "hse06_gap_eV": 3.34, "r2scan_rvv10_gap_without_spin_orbit_coupling_eV": 2.27, "spin_orbit_coupling_included": true, "bare_ionisation_energy_eV": 7.16, "bare_electron_affinity_eV": 3.83}, "film": {"formula": "MnF2", "space_group": "P4_2/mnm", "lattice_lengths_A": [4.835, 4.835, 3.29], "face": "(100)", "cells_in_the_ending": 1, "outer_planes_before_relaxing": "F, Mn at 0.9 Å, F at 1.9 Å, F at 2.4 Å", "on_the_relaxed_bare_face": "each element's outermost atom lies at a depth of 0.0 Å for F and 0.9 Å for Mn", "space_group_note": "The group is that without the spins. The cell was relaxed in a magnetic order of lower symmetry.", "note": "The lattice lengths are the unstrained crystal's, and the bare levels the strained film's.", "hse06_gap_eV": 4.82, "r2scan_rvv10_gap_without_spin_orbit_coupling_eV": 2.88, "spin_orbit_coupling_included": false, "bare_ionisation_energy_eV": 7.41, "bare_electron_affinity_eV": 2.59}, "fit": "4 cells of MnF₂(100) on 3 of SrTiO₃(110), with [001] along [1-11], in 64.6 Å² and 201 atoms; the film is strained by +2.7% and −1.2% in the plane and −0.9% along its normal", "values": {"valence_offset_eV": 0.13, "conduction_offset_eV": 1.61, "work_of_separation_J_per_m2": 1.59, "shortest_distance_across_A": 1.92, "interface_dipole_eV": 0.37, "alignment": "between types I and II, as the two valence edges are nearly level"}, "standard_errors": {}, "definitions": {"valence_offset_eV": "The film's valence edge less the substrate's.", "conduction_offset_eV": "The film's conduction edge less the substrate's.", "work_of_separation_J_per_m2": "The energy to part the interface into two relaxed slabs, with the film still strained.", "shortest_distance_across_A": "The shortest distance between an atom of the substrate and one of the film.", "interface_dipole_eV": "How far joining raises the film's levels against the substrate's, from where a common vacuum level puts them."}, "search": ["the learned potential PET-MAD, with D3's dispersion, relaxed 32 placings, and has a work of separation of 1.47 J/m² for this one", "SrTiO₃ ends, before relaxing and in one cell of its face, in O, SrTiO at 1.4 Å, O₂ at 2.8 Å (the cut goes through a plane of O₂, and leaves it partly filled, with O)", "MnF₂ ends, before relaxing and in one cell of its face, in F, Mn at 0.9 Å, F at 1.9 Å, F at 2.4 Å", "the potential has no spin, and was given Zn in place of Mn", "in the search, magnetic MnF₂ kept its bulk's structure throughout"], "other_endings": [], "bonding": "shortest distance across 1.92 Å (Mn–O, the film's atom first); contacts within 1.17 times their covalent radii and 0.7 Å of both atoms' shortest: Mn–O 6.2 per nm² at 1.92–2.07 Å, F–Ti 4.6 per nm² at 2.02–2.16 Å, F–Sr 7.7 per nm² at 2.56–2.78 Å", "magnetism": ["bulk MnF₂ is antiferromagnetic, with 4.6 µB on Mn, which came lowest from 7 collinear starts in VASP's r²SCAN before it was relaxed, by 15 meV for each magnetic atom; longer and non-collinear orders weren't tried, and the real crystal's may differ", "in our DFT code's spheres, which differ from VASP's, its magnetic atoms nearest the interface have 3.9 to 4.2 µB on Mn, against 4.1 µB on Mn at the bare face; inside the slab they have 4.2 µB on Mn", "MnF₂'s cells are counted as magnetic ones, and its slab's moments needn't cancel", "with spins started as in the bulk, the joined cell has 0.0 µB, and its parts 0.0"], "moments_of_the_structures_atoms_bohr_magnetons": [0.0, -0.0, -0.0, -0.0, 0.0, 0.0, 0.0, 0.0, -0.0, 0.0, 0.0, 0.0, 0.0, -0.0, 0.0, 0.0, 0.0, 0.0, -0.0, 0.0, 0.0, 0.0, 0.0, -0.0, 0.0, 0.0, 0.0, 0.0, 0.0, 0.0, 0.0, 0.0, 0.03, 0.0, 0.03, 0.0, -0.0, -0.0, -0.0, 0.0, 0.0, 0.0, 0.0, -0.0, -0.0, 0.0, 0.0, 0.0, -0.0, 0.0, -0.0, 0.0, 0.0, -0.0, -0.0, 0.0, 0.0, 0.0, -0.0, 0.0, 0.0, 0.0, 0.0, 0.0, 0.0, 0.0, 0.0, 0.02, 0.0, 0.05, 0.0, -0.0, -0.0, -0.0, 0.0, 0.0, 0.0, 0.0, -0.0, -0.0, 0.0, 0.0, 0.0, -0.0, -0.0, 0.0, 0.0, 0.0, -0.0, 0.0, 0.0, 0.0, 0.0, 0.0, 0.0, 0.0, 0.0, 0.0, 0.0, 0.0, 0.0, 0.0, 0.03, 0.03, 0.03, -0.06, -4.16, -0.01, 0.01, 4.18, 0.02, -0.02, -4.18, -0.02, 0.02, 4.18, 0.02, -0.02, -4.18, -0.02, 0.02, 4.17, 0.02, -0.03, -4.17, -0.03, 0.02, 4.15, 0.01, -0.06, -4.16, -0.01, 0.01, 4.18, 0.02, -0.02, -4.18, -0.02, 0.02, 4.18, 0.02, -0.02, -4.18, -0.02, 0.02, 4.17, 0.03, -0.02, -4.2, -0.02, 0.05, 3.96, 0.04, -0.06, -4.16, -0.01, 0.01, 4.18, 0.02, -0.02, -4.18, -0.02, 0.02, 4.18, 0.02, -0.02, -4.18, -0.02, 0.02, 4.16, 0.02, -0.02, -4.22, -0.01, 0.03, 3.99, 0.05, -0.06, -4.16, -0.01, 0.01, 4.18, 0.02, -0.02, -4.18, -0.02, 0.02, 4.18, 0.02, -0.02, -4.18, -0.02, 0.02, 4.18, 0.02, -0.02, -4.13, -0.02, 0.05, 3.91, 0.03], "structure": {"cell_A": [[3.902, 5.518, 0.0], [-7.804, 5.518, 0.0], [0.0, 0.0, 51.2]], "symbols": "O Sr Ti O O O Sr Ti O O O Sr Ti O O O Sr Ti O O O Sr Ti O O O Sr Ti O O O Sr Ti O O O Sr Ti O O O Sr Ti O O O Sr Ti O O O Sr Ti O O O Sr Ti O O O Sr Ti O O O Sr Ti O O O Sr Ti O O O Sr Ti O O O Sr Ti O O O Sr Ti O O O Sr Ti O O O Sr Ti O O O Sr Ti O O F Mn F F Mn F F Mn F F Mn F F Mn F F Mn F F Mn F F Mn F F Mn F F Mn F F Mn F F Mn F F Mn F F Mn F F Mn F F Mn F F Mn F F Mn F F Mn F F Mn F F Mn F F Mn F F Mn F F Mn F F Mn F F Mn F F Mn F F Mn F F Mn F F Mn F F Mn F F Mn F", "substrate_atoms": 105, "positions_from_the_learned_potential_A": [[-5.85, 4.44, 6.59], [-3.9, 5.59, 7.67], [-1.95, 8.55, 7.62], [-3.9, 8.12, 7.49], [-1.95, 6.72, 8.91], [-1.95, 9.48, 9.17], [-3.9, 8.31, 10.44], [-1.95, 5.58, 10.39], [-3.9, 5.5, 10.4], [-5.85, 4.14, 11.79], [-1.95, 6.9, 11.79], [-3.9, 5.52, 13.17], [-1.95, 8.28, 13.17], [-3.9, 8.28, 13.17], [-1.95, 6.9, 14.55], [-5.85, 4.14, 14.55], [-3.9, 8.28, 15.93], [-1.95, 5.52, 15.93], [-3.9, 5.52, 15.93], [-5.85, 4.14, 17.3], [-1.95, 6.9, 17.3], [-3.9, 5.52, 18.68], [-1.95, 8.28, 18.68], [-3.9, 8.28, 18.68], [-1.93, 6.88, 20.07], [-1.91, 9.59, 20.15], [-3.9, 8.33, 21.34], [-1.97, 5.58, 21.55], [-3.92, 5.64, 21.44], [-5.73, 4.3, 23.13], [-1.74, 6.82, 22.88], [-3.87, 5.72, 24.14], [-2.4, 8.7, 24.56], [-3.87, 8.15, 23.76], [-3.21, 9.79, 25.62], [1.95, 4.44, 6.59], [0.0, 0.07, 7.67], [1.95, 3.03, 7.62], [0.0, 2.6, 7.49], [-5.85, 6.72, 8.91], [1.95, 3.96, 9.17], [0.0, 2.79, 10.44], [-5.85, 5.58, 10.39], [-3.9, 11.02, 10.4], [1.95, 4.14, 11.79], [-5.85, 6.9, 11.79], [0.0, 0.0, 13.17], [1.95, 2.76, 13.17], [0.0, 2.76, 13.17], [-5.85, 6.9, 14.55], [1.95, 4.14, 14.55], [0.0, 2.76, 15.93], [-5.85, 5.52, 15.93], [0.0, 0.0, 15.93], [1.95, 4.14, 17.3], [-5.85, 6.9, 17.3], [0.0, 0.0, 18.68], [1.95, 2.76, 18.68], [0.0, 2.76, 18.68], [-5.84, 6.79, 19.95], [1.97, 4.03, 20.12], [-0.11, 2.8, 21.35], [-5.84, 5.56, 21.36], [-7.76, 5.5, 21.37], [2.13, 4.39, 22.99], [-5.93, 7.08, 22.6], [0.06, 0.35, 23.93], [1.91, 2.77, 24.0], [0.02, 2.94, 23.89], [-5.68, 7.12, 25.32], [-1.95, 4.44, 6.59], [0.0, 5.59, 7.67], [-1.95, 3.03, 7.62], [0.0, 8.12, 7.49], [1.95, 6.72, 8.91], [-1.95, 3.96, 9.17], [-3.9, 2.79, 10.44], [1.95, 5.58, 10.39], [0.0, 5.5, 10.4], [-1.95, 4.14, 11.79], [-1.95, 1.38, 11.79], [0.0, 5.52, 13.17], [-1.95, 2.76, 13.17], [-3.9, 2.76, 13.17], [-1.95, 1.38, 14.55], [-1.95, 4.14, 14.55], [-3.9, 2.76, 15.93], [1.95, 5.52, 15.93], [0.0, 5.52, 15.93], [-1.95, 4.14, 17.3], [-1.95, 1.38, 17.3], [0.0, 5.52, 18.68], [-1.95, 2.76, 18.68], [-3.9, 2.76, 18.68], [1.94, 6.83, 20.02], [-1.98, 4.09, 20.06], [-0.02, 8.29, 21.46], [1.91, 5.57, 21.49], [0.01, 5.36, 21.45], [-2.3, 4.08, 22.84], [-1.99, 1.44, 22.76], [0.1, 5.54, 24.21], [-1.9, 2.98, 24.36], [0.56, 7.67, 25.14], [-1.73, 4.45, 25.36], [0.56, 7.05, 44.61], [-1.6, 2.37, 43.67], [2.09, 5.97, 42.73], [-2.79, 3.21, 42.22], [3.27, 5.13, 41.28], [-0.42, 1.53, 40.34], [0.56, 7.05, 39.82], [-1.6, 2.37, 38.88], [2.09, 5.97, 37.94], [-2.79, 3.21, 37.42], [3.27, 5.13, 36.48], [-0.42, 1.53, 35.54], [0.56, 7.05, 35.02], [-1.6, 2.37, 34.08], [2.09, 5.97, 33.14], [-2.79, 3.21, 32.63], [3.27, 5.13, 31.69], [-0.42, 1.53, 30.75], [0.56, 7.05, 30.23], [-1.6, 2.37, 29.29], [2.09, 5.97, 28.35], [-2.79, 3.21, 27.83], [-0.63, 7.89, 26.89], [-0.42, 1.53, 25.95], [-3.34, 9.81, 44.61], [-5.51, 5.13, 43.67], [-1.81, 8.72, 42.73], [-6.69, 5.97, 42.22], [-0.63, 7.89, 41.28], [-4.32, 4.29, 40.34], [-3.34, 9.81, 39.82], [-5.51, 5.13, 38.88], [-1.81, 8.72, 37.94], [-6.69, 5.97, 37.42], [-0.63, 7.89, 36.48], [-4.32, 4.29, 35.54], [-3.34, 9.81, 35.02], [-5.51, 5.13, 34.08], [-1.81, 8.72, 33.14], [-6.69, 5.97, 32.63], [-0.63, 7.89, 31.69], [-4.32, 4.29, 30.75], [-3.34, 9.81, 30.23], [-5.51, 5.13, 29.29], [-1.81, 8.72, 28.35], [-6.69, 5.97, 27.83], [3.27, 5.13, 26.89], [-4.32, 4.29, 25.95], [-1.39, 4.29, 44.61], [0.35, 5.13, 43.67], [0.14, 3.21, 42.73], [-0.84, 5.97, 42.22], [1.32, 2.37, 41.28], [1.53, 4.29, 40.34], [-1.39, 4.29, 39.82], [0.35, 5.13, 38.88], [0.14, 3.21, 37.94], [-0.84, 5.97, 37.42], [1.32, 2.37, 36.48], [1.53, 4.29, 35.54], [-1.39, 4.29, 35.02], [0.35, 5.13, 34.08], [0.14, 3.21, 33.14], [-0.84, 5.97, 32.63], [1.32, 2.37, 31.69], [1.53, 4.29, 30.75], [-1.39, 4.29, 30.23], [0.35, 5.13, 29.29], [0.14, 3.21, 28.35], [-0.84, 5.97, 27.83], [-2.58, 5.13, 26.89], [1.53, 4.29, 25.95], [-5.3, 7.05, 44.61], [-3.55, 7.89, 43.67], [-3.76, 5.97, 42.73], [-4.74, 8.72, 42.22], [-2.58, 5.13, 41.28], [-2.37, 7.05, 40.34], [-5.3, 7.05, 39.82], [-3.55, 7.89, 38.88], [-3.76, 5.97, 37.94], [-4.74, 8.72, 37.42], [-2.58, 5.13, 36.48], [-2.37, 7.05, 35.54], [-5.3, 7.05, 35.02], [-3.55, 7.89, 34.08], [-3.76, 5.97, 33.14], [-4.74, 8.72, 32.63], [-2.58, 5.13, 31.69], [-2.37, 7.05, 30.75], [-5.3, 7.05, 30.23], [-3.55, 7.89, 29.29], [-3.76, 5.97, 28.35], [-4.74, 8.72, 27.83], [1.32, 2.37, 26.89], [-2.37, 7.05, 25.95]], "relaxed_positions_A": [[-5.85, 4.44, 6.59], [-3.9, 5.59, 7.67], [-1.95, 8.55, 7.62], [-3.9, 8.12, 7.49], [-1.95, 6.72, 8.91], [-1.95, 9.48, 9.17], [-3.9, 8.31, 10.44], [-1.95, 5.58, 10.39], [-3.9, 5.5, 10.4], [-5.85, 4.14, 11.79], [-1.95, 6.9, 11.79], [-3.9, 5.52, 13.17], [-1.95, 8.28, 13.17], [-3.9, 8.28, 13.17], [-1.95, 6.9, 14.55], [-5.85, 4.14, 14.55], [-3.9, 8.28, 15.93], [-1.95, 5.52, 15.93], [-3.9, 5.52, 15.93], [-5.85, 4.14, 17.3], [-1.95, 6.9, 17.3], [-3.9, 5.52, 18.68], [-1.95, 8.28, 18.68], [-3.9, 8.28, 18.68], [-1.94, 6.9, 20.09], [-1.94, 9.63, 20.1], [-3.88, 8.29, 21.38], [-1.93, 5.56, 21.52], [-3.91, 5.61, 21.43], [-5.74, 4.16, 22.91], [-1.78, 6.83, 22.91], [-3.87, 5.5, 24.45], [-2.02, 8.41, 24.28], [-3.89, 8.06, 23.94], [-2.46, 9.6, 25.57], [1.95, 4.44, 6.59], [0.0, 0.07, 7.67], [1.95, 3.03, 7.62], [0.0, 2.6, 7.49], [-5.85, 6.72, 8.91], [1.95, 3.96, 9.17], [0.0, 2.79, 10.44], [-5.85, 5.58, 10.39], [-3.9, 11.02, 10.4], [1.95, 4.14, 11.79], [-5.85, 6.9, 11.79], [0.0, 0.0, 13.17], [1.95, 2.76, 13.17], [0.0, 2.76, 13.17], [-5.85, 6.9, 14.55], [1.95, 4.14, 14.55], [0.0, 2.76, 15.93], [-5.85, 5.52, 15.93], [0.0, 0.0, 15.93], [1.95, 4.14, 17.3], [-5.85, 6.9, 17.3], [0.0, 0.0, 18.68], [1.95, 2.76, 18.68], [0.0, 2.76, 18.68], [-5.87, 6.82, 19.99], [1.96, 4.06, 20.11], [-0.04, 2.78, 21.38], [-5.81, 5.54, 21.38], [-7.8, 5.48, 21.45], [2.01, 4.26, 22.95], [-5.95, 6.99, 22.65], [0.02, 0.11, 24.06], [2.03, 2.67, 24.05], [0.01, 2.84, 24.01], [-5.94, 6.86, 25.35], [-1.95, 4.44, 6.59], [0.0, 5.59, 7.67], [-1.95, 3.03, 7.62], [0.0, 8.12, 7.49], [1.95, 6.72, 8.91], [-1.95, 3.96, 9.17], [-3.9, 2.79, 10.44], [1.95, 5.58, 10.39], [0.0, 5.5, 10.4], [-1.95, 4.14, 11.79], [-1.95, 1.38, 11.79], [0.0, 5.52, 13.17], [-1.95, 2.76, 13.17], [-3.9, 2.76, 13.17], [-1.95, 1.38, 14.55], [-1.95, 4.14, 14.55], [-3.9, 2.76, 15.93], [1.95, 5.52, 15.93], [0.0, 5.52, 15.93], [-1.95, 4.14, 17.3], [-1.95, 1.38, 17.3], [0.0, 5.52, 18.68], [-1.95, 2.76, 18.68], [-3.9, 2.76, 18.68], [1.94, 6.85, 20.04], [-1.98, 4.12, 20.06], [0.02, 8.29, 21.43], [1.95, 5.54, 21.47], [-0.01, 5.41, 21.44], [-2.15, 4.09, 22.78], [-2.04, 1.42, 22.77], [0.12, 5.58, 24.26], [-1.83, 2.91, 24.21], [-0.05, 8.26, 24.65], [-1.74, 4.26, 25.4], [1.32, 6.93, 44.59], [-0.84, 2.25, 43.65], [2.85, 5.85, 42.71], [-2.02, 3.09, 42.19], [4.04, 5.01, 41.25], [0.35, 1.41, 40.31], [1.32, 6.93, 39.8], [-0.84, 2.25, 38.86], [2.85, 5.85, 37.92], [-2.02, 3.09, 37.4], [4.04, 5.01, 36.46], [0.35, 1.41, 35.52], [1.32, 6.93, 35.0], [-0.84, 2.25, 34.06], [2.85, 5.85, 33.12], [-2.02, 3.09, 32.61], [4.04, 5.01, 31.67], [0.3, 1.44, 30.74], [1.3, 6.85, 30.17], [-0.9, 2.21, 29.25], [2.88, 5.76, 28.2], [-2.25, 3.05, 27.95], [-0.02, 8.12, 26.71], [-1.82, 1.28, 25.41], [-2.58, 9.69, 44.59], [-4.74, 5.01, 43.65], [-1.05, 8.61, 42.71], [-5.93, 5.85, 42.19], [0.14, 7.77, 41.25], [-3.55, 4.17, 40.31], [-2.58, 9.69, 39.8], [-4.74, 5.01, 38.86], [-1.05, 8.61, 37.92], [-5.93, 5.85, 37.4], [0.14, 7.77, 36.46], [-3.55, 4.17, 35.52], [-2.58, 9.69, 35.0], [-4.74, 5.01, 34.06], [-1.05, 8.61, 33.12], [-5.93, 5.85, 32.61], [0.14, 7.77, 31.67], [-3.52, 4.11, 30.7], [-2.5, 9.75, 30.25], [-4.6, 4.94, 29.13], [-1.24, 8.5, 28.35], [-6.15, 5.95, 28.14], [4.28, 4.68, 27.09], [-3.97, 4.83, 26.92], [-0.63, 4.17, 44.59], [1.11, 5.01, 43.65], [0.9, 3.09, 42.71], [-0.07, 5.85, 42.19], [2.09, 2.25, 41.25], [2.3, 4.17, 40.31], [-0.63, 4.17, 39.8], [1.11, 5.01, 38.86], [0.9, 3.09, 37.92], [-0.07, 5.85, 37.4], [2.09, 2.25, 36.46], [2.3, 4.17, 35.52], [-0.63, 4.17, 35.0], [1.11, 5.01, 34.06], [0.9, 3.09, 33.12], [-0.07, 5.85, 32.61], [2.09, 2.25, 31.67], [2.33, 4.13, 30.6], [-0.62, 4.22, 30.13], [1.09, 5.05, 29.13], [0.67, 3.2, 28.15], [0.03, 6.02, 27.49], [-1.82, 5.05, 27.19], [2.34, 4.03, 25.7], [-4.53, 6.93, 44.59], [-2.79, 7.77, 43.65], [-3.0, 5.85, 42.71], [-3.97, 8.61, 42.19], [-1.81, 5.01, 41.25], [-1.6, 6.93, 40.31], [-4.53, 6.93, 39.8], [-2.79, 7.77, 38.86], [-3.0, 5.85, 37.92], [-3.97, 8.61, 37.4], [-1.81, 5.01, 36.46], [-1.6, 6.93, 35.52], [-4.53, 6.93, 35.0], [-2.79, 7.77, 34.06], [-3.0, 5.85, 33.12], [-3.97, 8.61, 32.61], [-1.81, 5.01, 31.67], [-1.65, 7.0, 30.96], [-4.58, 6.84, 30.24], [-2.85, 7.82, 29.55], [-2.66, 5.88, 28.82], [-4.14, 8.48, 28.02], [2.04, 2.17, 27.06], [-2.03, 6.88, 25.75]], "largest_force_eV_per_A": 0.051}, "notes_on_the_results": {"warnings": ["SrTiO₃'s bare levels, and so the dipole, are those of its partly filled plane, and may be far from a real surface's. So may the line-up, where the crystals hardly bond.", "The joined cell has rearranged, moving an atom of O in SrTiO₃ by 2.8 Å and an atom of F in MnF₂ by 2.2 Å, and another search could end elsewhere.", "The crystals have begun to react or mix, and the values include that. These atoms have lost at least half of their shortest bonds to their own crystal, and are bonded to the other: 1 F of MnF₂ (from Mn to Ti)."]}, "run_times": ["structure search with the learned potential PET-MAD and D3 (201 atoms): 388 s on 16 vCPUs (Intel Xeon).", "r²SCAN+rVV10 potentials and edges of a bulk crystal in our DFT code, 2 runs (5 to 6 atoms): 4 to 6 s each on 16 vCPUs (AMD EPYC).", "HSE06 band edges of a bulk crystal in our DFT code, 2 runs (5 to 6 atoms): 5 to 20 s each on 16 vCPUs (Intel Xeon).", "r²SCAN+rVV10 relaxation of a slab in our DFT code, 2 runs (201 atoms): 3,042 to 3,397 s each on 60 vCPUs (AMD EPYC, Intel Xeon).", "r²SCAN+rVV10 single point of a slab in our DFT code (201 atoms): 292 s on 60 vCPUs (Intel Xeon).", "r²SCAN+rVV10 relaxation of a slab in our DFT code, 2 runs (96 to 105 atoms): 141 to 386 s each on 16 vCPUs (AMD EPYC).", "r²SCAN+rVV10 single point of a slab in our DFT code, 2 runs (96 to 105 atoms): 69 to 104 s each on 16 vCPUs (AMD EPYC)."]}